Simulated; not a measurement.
{"film": "amorphous In₂O₃", "defect": "an added N₂ molecule", "series": "N₂ molecules in amorphous In₂O₃, from site to site", "method": "Plane-wave PAW DFT in our DFT code, at the one k-point (¼, ¼, ¼) and at the film's own fixed lattice. r²SCAN found the structures, with the middle of a smooth cutoff at 330 eV in the searches and then at 540 eV. HSE06, DD-PBE0 and HISS are single points at those structures, at 510 eV. DD-PBE0 has 1/ε∞ = 0.243 of exact exchange, by the film's calculated ε∞, and HISS is a double range-separated hybrid. An even number of electrons was relaxed without spin, and then tested for a lower magnetic state in r²SCAN, but not in the hybrids. \"HSE06, relaxed\" is no single point, but has each structure converged again in HSE06. At each charge DFT relaxed starting structures about the site. Where a first round of those gave a form of the wanted sort, with an even number of electrons, a learned potential proposed more. The lowest form of that sort was taken, which needn't be the lowest in the cell. Where hops were searched, it then settled, step by step, into any lower minimum that it reaches with its charge kept, either over less than 0.2 eV or, if that minimum is no hop away, by a way no higher than its lowest hop. The film wasn't annealed about it. Only whole, neutral N₂ was searched. The first starts lay within about 3.5 Å of the chosen O, and were followed wherever they relaxed to. No dispersion correction was added, which would lower a molecule's energy in the film. Its turning and rattling are treated as harmonic vibrations, which is crude in a wide void. A formation energy counts from the free molecule at rest. The edges are from a 2×2×2 mesh through Γ. Electrons that spread over more than a quarter of the atoms are the band's, and give no value. Atoms' charges and spins, lengths and harmonic wavenumbers are r²SCAN's, the last with all but the defect's own atoms held. A free energy adds the ideal gases, those atoms' modes and an O₂'s spin states, less the chosen O's three modes for each O of the film that those atoms include or replace, and no other change in the film's vibrations or edges. To see whether the glass itself had relaxed, each of r²SCAN's forms was undone and relaxed, which can miss a gain. A form one hop away wasn't, and may include one. It's the end of a hop that was recorded, and others may end lower. In, Ga and Zn count as bonded to O, F or N within 2.65, 2.35 and 2.5 Å, and to Cl within 0.35 more. Two anions are bonded within 2.1 Å, or 2.3 with Cl. A metal's count of O leaves out an added O₂. Its bond to O is broken or made if it passes that length by 0.15 Å on both sides. Coordinates are in Å from the middle of the defect's anions, or from the O that has most of a lone hole, as are a form's distances to the chosen site and to other forms. The film's change leaves out any atom that is added or taken out, with its bonds.", "film's_making": "The film is modelled by 7 cubic, periodic and stoichiometric cells of 180 atoms, with no surface and no hydrogen of their own. A learned potential cooled each from a melt, at 30 K/ps from 1,900 to 700 K, at no pressure. Most compositions were cooled more slowly, but those like this one then tend to crystallise. 5 more of this film's cells were dropped for beginning to crystallise. r²SCAN relaxed the cells to zero pressure, though a cube keeps a shear stress of about 1 GPa, and aged them: it put a vacancy (neutral, and +2) or a proton at each O, or a hydride beside each metal atom, relaxed, undid that and relaxed again, and kept any form that was over 0.04 eV lower with no O–O or metal–metal bond. A wider search can still find lower ones. A sputtered or ALD film isn't made so, and its structure may differ.", "known_errors": "At 30 sites of ten such defects in three compositions, r²SCAN's search was repeated with up to twice the starts and other random shakes. Of their 55 forms, 51 kept their energy within 0.05 eV. The other four differed by 0.3 to 0.5 eV (20 to 35% of r²SCAN's mean gap), two each way, so a search can miss a lower form. In cells four times as large, relaxed again in r²SCAN at the lower cutoff and with no new search, 55 formation energies moved by 0.13 eV, and 39 levels by 0.12 (root mean squares; both about 9% of that gap). Those of charged added O, of two holes and of two trapped electrons moved by up to 0.5. At the same structures, 16 r²SCAN levels differed in VASP by 0.04 eV, and 47 formation energies by 0.08 (root mean squares; 3 and 6% of that gap).", "lab_check": "No energy or level of this defect in an amorphous film was compared with a measurement, so those and their trends with composition are unchecked.", "cell": {"atoms": "In72 O108", "side_Å": 13.43, "film's_density_g/cm³": 6.77}, "site": "cell 5, site 140, an O that was chosen beside its cell's widest void", "cell's_gap_eV": {"r²SCAN": 1.09, "HSE06": 1.99, "DD-PBE0": 2.61, "HISS": 2.88, "HSE06, relaxed": 2.06}, "charges": [{"charge": "0", "starting_structures": "27", "it_is": "an N₂ molecule", "bonds": ["N–N at 1.098 Å"], "its_anions": [{"atom": "N", "its_metals_(and_how_many_O_each_has)": "none", "Bader_charge_e": -0.02}, {"atom": "N", "its_metals_(and_how_many_O_each_has)": "none", "Bader_charge_e": -0.1}], "from_the_chosen_site_Å": 2.04, "film's_change": {"furthest_move": "O by 0.57 Å", "move_over_0.5_Å": "1 O"}, "its_own_atoms'_wavenumbers_cm⁻¹": [2343, 279, 237, 178, 126, 110], "formation_energy_eV": {"r²SCAN": 1.3, "HSE06": 1.65, "DD-PBE0": 1.64, "HISS": 1.49, "HSE06, relaxed": 1.68}, "to_add_for_a_free_energy_eV": {"against": "1 bar of N₂", "100 °C": 0.59}}], "note_on_the_runs": "A run of rough relaxations has up to four, with the time of all and the steps of the longest.", "run_times": ["rough r²SCAN relaxations of a search, in our DFT code, 8 runs (180 to 182 atoms): 119 to 1,638 s each on 4 vCPUs (AMD EPYC, Intel Xeon).", "relaxations with a learned potential, and not DFT (182 atoms): 4 s on one shared H100.", "r²SCAN relaxation and single point, in our DFT code (182 atoms): 541 s on 8 vCPUs (Intel Xeon).", "single points in HSE06, DD-PBE0, HISS, with the search for lower states, in our DFT code (182 atoms): 65 s on one H100.", "HSE06 relaxation and single point, in our DFT code (182 atoms): 40 s on one H100.", "r²SCAN force constants by finite differences, in our DFT code, 2 runs (180 to 182 atoms): 253 to 1,204 s each on 8 vCPUs (AMD EPYC, Intel Xeon).", "the molecule N₂ in each method, with its modes, in our DFT code (2 atoms): 178 s on 8 vCPUs (Intel Xeon).", "rough r²SCAN relaxations of a search, in our DFT code (180 atoms): 38 s on 8 vCPUs (AMD EPYC).", "r²SCAN relaxation and single point, in our DFT code (180 atoms): 15 s on one H200.", "single points in HSE06, DD-PBE0, HISS, with the search for lower states, in our DFT code (180 atoms): 36 s on one H200.", "HSE06 relaxation and single point, in our DFT code (180 atoms): 24 s on one H200.", "single points in r²SCAN, HSE06, DD-PBE0, HISS, with the search for lower states, in our DFT code (180 atoms): 147 s on one H200.", "single points in HSE06, with the search for lower states, in our DFT code (180 atoms): 46 s on one H200."]}